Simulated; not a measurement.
{"material": "P6₃mc InN(11-20) on Fd-3m CoCr₂O₄(100)", "family": "junctions of semiconductors and insulators", "design": {"substrate": "CoCr2O4", "film": "InN", "fit": 1}, "method": "One abrupt interface between two stoichiometric slabs in vacuum, at 0 K, with the film strained to the substrate. Indices are on the axes of each space group's standard setting. Each crystal was relaxed beforehand in r²SCAN+rVV10 in VASP. The learned potential PET-MAD ranked its faces and endings, and with D3 chose the arrangement, and but for magnetic metals and some other magnets set the film's thinning and inner displacements and each slab's far face, which DFT holds as they are. r²SCAN+rVV10 in our DFT code (PAW, 480 eV, dipole correction) relaxed up to 6 Å on each side of the interface, and the same atoms of each slab alone, for up to three pairs of endings. The values are those of the pair with the highest work of separation less the cost of its two cuts, which is the potential's less what the bare slabs gain in DFT. Band edges are those of the unstrained bulk crystals in HSE06, plus any spin–orbit shift from r²SCAN in VASP, lined up by the atoms' potentials in each slab's middle, and followed to the interface along any field there.", "check_against_measurements": {"summary": "The valence offsets were compared with published measurements on 103 pairs, whatever face was measured, and the conduction offsets on 40, many of them derived from measured gaps. They were 0.91 and 0.93 eV off (root mean square). Half of the valence offsets were within 0.38 eV, but 19 missed by over 1 eV, and the worst by 3.9 eV. Sorted afterwards, those with a face that is said to be made neutral by a partly filled plane, or with a warning of a field, did no better than predicting no change, and those with a gap of over 6 eV were about 1.2 eV off. The work and the dipole are unchecked. About a fifth of the library was added after this comparison: most of its magnets, ordered alloys and semimetals, every crystal of over 24 atoms, and those with Pr, Nd or a noble gas.", "properties": {"valence offset": {"bar": "missed, with a mean error in a change of 0.92 eV, against a bar of 0.35 and 1.76 for predicting no change", "least_change_taken_as_resolved": "0.95 eV"}, "conduction offset": {"bar": "missed, with a mean error in a change of 0.70 eV, against a bar of 0.35 and 1.42 for predicting no change", "least_change_taken_as_resolved": "0.95 eV"}}}, "known_limit": "Our DFT code often warns that a k-mesh, which is shifted off Γ, lacks the crystal's symmetry. For 107 bulk crystals with that warning, the HSE06 gaps were within 0.1 eV of VASP's. Its effect on the slabs is untested.", "warnings": ["HSE06 can miss a magnet's gap by over 1 eV. It makes those of iron(III)'s and chromium(III)'s oxides too wide, and those of manganese(II)'s compounds too narrow.", "Nothing tests how far the two crystals would react in time, or whether this interface could be grown. Other faces, endings or oxygen contents can give very different values."], "caution": "Some of these results are doubtful; see the notes after them.", "substrate": {"formula": "CoCr2O4", "space_group": "Fd-3m", "lattice_lengths_A": [8.302, 8.302, 8.302], "face": "(100)", "cells_in_the_ending": 1, "outer_planes_before_relaxing": "CrO₂, Co at 1.1 Å, Cr₂O₄ at 2.2 Å (the cut goes through a plane of Cr₂O₄, and leaves it partly filled, with CrO₂)", "on_the_relaxed_bare_face": "each element's outermost atom lies at a depth of 0.0 Å for O, 0.5 Å for Cr and 1.2 Å for Co", "hse06_gap_eV": 3.85, "r2scan_rvv10_gap_without_spin_orbit_coupling_eV": 1.65, "spin_orbit_coupling_included": false, "bare_ionisation_energy_eV": 7.15, "bare_electron_affinity_eV": 3.29}, "film": {"formula": "InN", "space_group": "P6_3mc", "lattice_lengths_A": [3.54, 3.54, 5.723], "face": "(11-20)", "cells_in_the_ending": 1, "outer_planes_before_relaxing": "In₂N₂, In₂N₂ at 1.8 Å", "on_the_relaxed_bare_face": "each element's outermost atom lies at a depth of 0.0 Å for N and 0.2 Å for In", "note": "The lattice lengths are the unstrained crystal's, and the bare levels the strained film's.", "hse06_gap_eV": 0.68, "r2scan_rvv10_gap_without_spin_orbit_coupling_eV": 0.04, "spin_orbit_coupling_included": true, "bare_ionisation_energy_eV": 5.94, "bare_electron_affinity_eV": 5.25}, "fit": "1 cell of InN(11-20) on 1 of CoCr₂O₄(100), with [1-100] along [011], in 34.5 Å² and 115 atoms; the film is strained by +2.6% and −4.3% in the plane and +1.3% along its normal", "values": {"valence_offset_eV": 0.13, "conduction_offset_eV": -3.04, "work_of_separation_J_per_m2": 2.5, "shortest_distance_across_A": 1.9, "interface_dipole_eV": -1.08, "alignment": "between types I and II, as the two valence edges are nearly level"}, "standard_errors": {"work_of_separation_J_per_m2": 0.1, "valence_offset_eV": 0.35, "conduction_offset_eV": 0.35, "interface_dipole_eV": 0.2, "shortest_distance_across_A": 0.02}, "definitions": {"valence_offset_eV": "The film's valence edge less the substrate's.", "conduction_offset_eV": "The film's conduction edge less the substrate's.", "work_of_separation_J_per_m2": "The energy to part the interface into two relaxed slabs, with the film still strained.", "shortest_distance_across_A": "The shortest distance between an atom of the substrate and one of the film.", "interface_dipole_eV": "How far joining raises the film's levels against the substrate's, from where a common vacuum level puts them.", "standard_errors": "Rough allowances for tied endings, a field in a slab, charge in r²SCAN's bands or a semimetal's gap on the k-mesh. They aren't statistical, and leave out the method's own error."}, "search": ["the learned potential PET-MAD, with D3's dispersion, relaxed 56 placings of 2 pairs of endings, and has a work of separation of 2.60 J/m² for this one", "CoCr₂O₄ ends, before relaxing and in one cell of its face, in CrO₂, Co at 1.1 Å, Cr₂O₄ at 2.2 Å (the cut goes through a plane of Cr₂O₄, and leaves it partly filled, with CrO₂)", "InN ends, before relaxing and in one cell of its face, in In₂N₂, In₂N₂ at 1.8 Å", "the potential has no spin, and was given Zn in place of Co and Ga in place of Cr"], "other_endings": ["in the same DFT with CoCr₂O₄ ending in another arrangement of the same planes, which ranks 0.23 J/m² behind: valence offset +0.70 eV, conduction offset −2.47 eV, dipole −1.15 eV and work of separation 2.30 J/m², with a bare ionisation energy of 7.78 eV for CoCr₂O₄ and N–Cr nearest across (its joined cell's furthest atom, of O, moved 1.02 Å; less sure, for a field in a slab, charge in r²SCAN's own bands, states deep in a bare slab's gap and a rearranged bare slab)", "another pair of endings ties with the first, in this ranking or in the potential's alone, so its values could have come first"], "bonding": "shortest distance across 1.90 Å (N–Cr, the film's atom first); contacts within 1.17 times their covalent radii and 0.7 Å of both atoms' shortest: N–Cr 2.9 per nm² at 1.90 Å, In–O 5.8 per nm² at 2.07–2.11 Å, N–Co 2.9 per nm² at 2.08 Å", "magnetism": ["bulk CoCr₂O₄ is ferrimagnetic, with 2.6 µB on Co (opposed) and 2.8 µB on Cr and 3.0 µB for each formula unit, which came lowest from 7 collinear starts in VASP's r²SCAN before it was relaxed, by 5 meV for each magnetic atom; longer and non-collinear orders weren't tried, and the real crystal's may differ", "in our DFT code's spheres, which differ from VASP's, its magnetic atoms nearest the interface have 2.4 µB on Co and 2.1 µB on Cr, against 2.2 µB on Co and 2.0 µB on Cr at the bare face; inside the slab they have 2.4 µB on Cr and 2.4 µB on Co", "with spins started as in the bulk, the joined cell has 27.0 µB, and its parts 27.0"], "moments_of_the_structures_atoms_bohr_magnetons": [-0.17, 2.08, -0.12, -2.27, -0.03, -0.04, 2.34, 2.31, -0.04, -0.04, -2.36, -0.04, -0.03, 2.37, 2.38, -0.03, -0.03, -2.38, -0.03, -0.04, 2.42, 2.42, -0.03, -0.03, -2.38, -0.03, -0.03, 2.41, 2.41, -0.03, -0.03, -2.38, -0.03, -0.03, 2.41, 2.41, -0.03, -0.03, -2.38, -0.03, -0.03, 2.4, 2.41, -0.03, -0.03, -2.38, -0.03, -0.03, 2.39, 2.4, -0.03, -0.03, -2.36, -0.03, -0.01, 2.34, 2.35, -0.03, -0.04, -2.4, 0.01, 2.07, -0.09, -0.0, -0.0, -0.0, -0.0, -0.0, -0.0, -0.0, -0.0, -0.0, -0.0, -0.0, -0.0, -0.0, -0.0, -0.0, -0.0, -0.0, -0.0, -0.0, -0.0, -0.0, 0.0, 0.0, 0.0, 0.0, 0.0, 0.0, 0.0, -0.0, 0.0, 0.0, 0.0, 0.0, 0.0, 0.0, 0.0, -0.0, 0.0, 0.0, 0.0, 0.0, 0.0, 0.0, -0.0, -0.0, 0.0, 0.01, -0.0, 0.0, 0.0, -0.03, -0.04], "structure": {"cell_A": [[5.871, 0.0, 0.0], [0.0, 5.871, 0.0], [0.0, 0.0, 56.0]], "symbols": "O Cr O Co O O Cr Cr O O Co O O Cr Cr O O Co O O Cr Cr O O Co O O Cr Cr O O Co O O Cr Cr O O Co O O Cr Cr O O Co O O Cr Cr O O Co O O Cr Cr O O Co O Cr O In In N N In In N N In In N N In In N N In In N N In In N N In In N N In In N N In In N N In In N N In In N N In In N N In In N N", "substrate_atoms": 63, "positions_from_the_learned_potential_A": [[4.26, 0.4, 7.13], [2.86, 1.28, 7.6], [1.46, 2.32, 7.52], [5.34, 0.04, 8.6], [2.88, 4.18, 9.46], [2.97, 1.54, 9.54], [1.4, 2.93, 9.33], [4.27, 2.96, 9.77], [5.75, 1.64, 9.68], [5.77, 4.27, 9.55], [2.92, 5.75, 10.61], [4.53, 2.96, 11.65], [1.3, 2.95, 11.49], [0.02, 4.4, 11.65], [0.01, 1.48, 11.65], [1.33, 5.87, 11.74], [4.55, 5.86, 11.74], [2.85, 2.93, 12.69], [-0.0, 1.34, 13.63], [-0.0, 4.53, 13.63], [4.4, -0.0, 13.73], [1.47, -0.0, 13.73], [2.94, 4.53, 13.82], [2.94, 1.34, 13.82], [-0.0, 2.94, 14.76], [1.6, -0.0, 15.71], [4.27, -0.0, 15.71], [2.94, 1.47, 15.8], [2.94, 4.4, 15.8], [4.27, 2.94, 15.89], [1.6, 2.94, 15.89], [0.0, 0.0, 16.84], [2.94, 4.27, 17.79], [2.94, 1.6, 17.79], [1.47, 2.94, 17.88], [4.4, 2.94, 17.88], [0.0, 1.6, 17.97], [0.0, 4.27, 17.97], [2.94, -0.0, 18.91], [4.53, 2.94, 19.86], [1.34, 2.94, 19.86], [-0.0, 4.4, 19.95], [-0.0, 1.47, 19.95], [1.34, -0.0, 20.04], [4.53, 5.87, 20.04], [2.94, 2.86, 20.97], [0.0, 1.35, 21.96], [0.02, 4.53, 21.94], [4.42, 5.86, 22.04], [1.45, 0.03, 22.02], [2.9, 4.53, 22.01], [2.94, 1.3, 22.16], [0.08, 2.96, 23.16], [1.61, 5.81, 24.11], [4.28, 5.73, 23.99], [2.97, 1.37, 24.17], [2.84, 4.3, 23.87], [4.22, 2.97, 24.14], [1.69, 2.84, 24.27], [5.85, 0.03, 25.44], [3.78, 1.3, 26.01], [4.19, 3.11, 26.06], [5.71, 4.09, 26.18], [2.75, 5.79, 48.63], [1.17, 2.85, 48.62], [3.02, 3.76, 48.86], [0.89, 0.83, 48.87], [5.86, 0.07, 47.08], [3.93, 3.01, 47.08], [0.05, 3.77, 47.04], [3.86, 0.83, 47.04], [2.94, 0.06, 45.23], [0.97, 3.0, 45.23], [2.98, 3.76, 45.26], [0.93, 0.82, 45.26], [0.02, 0.07, 43.46], [3.89, 3.01, 43.46], [0.03, 3.77, 43.46], [3.88, 0.83, 43.46], [2.95, 0.07, 41.67], [0.96, 3.01, 41.67], [2.97, 3.77, 41.67], [0.94, 0.83, 41.67], [0.02, 0.07, 39.88], [3.89, 3.01, 39.87], [0.03, 3.77, 39.87], [3.88, 0.83, 39.88], [2.95, 0.07, 38.08], [0.96, 3.01, 38.08], [2.97, 3.77, 38.08], [0.94, 0.83, 38.08], [0.02, 0.07, 36.29], [3.89, 3.01, 36.29], [0.03, 3.77, 36.29], [3.88, 0.83, 36.29], [2.95, 0.07, 34.5], [0.96, 3.01, 34.49], [2.97, 3.77, 34.49], [0.94, 0.83, 34.5], [0.02, 0.07, 32.7], [3.89, 3.01, 32.7], [0.03, 3.77, 32.7], [3.88, 0.83, 32.7], [2.92, 0.08, 30.93], [0.97, 2.99, 30.93], [2.97, 3.78, 30.92], [0.91, 0.81, 30.87], [5.84, 0.06, 29.03], [3.95, 3.03, 29.18], [0.09, 3.76, 29.14], [3.84, 0.86, 29.16], [2.81, 0.12, 27.43], [1.08, 2.95, 27.36], [3.01, 3.85, 27.35], [0.82, 0.84, 27.18]], "relaxed_positions_A": [[4.26, 0.4, 7.13], [2.86, 1.28, 7.6], [1.46, 2.32, 7.52], [5.34, 0.04, 8.6], [2.88, 4.18, 9.46], [2.97, 1.54, 9.54], [1.4, 2.93, 9.33], [4.27, 2.96, 9.77], [5.75, 1.64, 9.68], [5.77, 4.27, 9.55], [2.92, 5.75, 10.61], [4.53, 2.96, 11.65], [1.3, 2.95, 11.49], [0.02, 4.4, 11.65], [0.01, 1.48, 11.65], [1.33, 5.87, 11.74], [4.55, 5.86, 11.74], [2.85, 2.93, 12.69], [0.0, 1.34, 13.63], [0.0, 4.53, 13.63], [4.4, 0.0, 13.73], [1.47, 0.0, 13.73], [2.94, 4.53, 13.82], [2.94, 1.34, 13.82], [0.0, 2.94, 14.76], [1.6, 0.0, 15.71], [4.27, 0.0, 15.71], [2.94, 1.47, 15.8], [2.94, 4.4, 15.8], [4.27, 2.94, 15.89], [1.6, 2.94, 15.89], [0.0, 0.0, 16.84], [2.94, 4.27, 17.79], [2.94, 1.6, 17.79], [1.47, 2.94, 17.88], [4.4, 2.94, 17.88], [0.0, 1.6, 17.97], [0.0, 4.27, 17.97], [2.94, 0.0, 18.91], [4.53, 2.94, 19.86], [1.34, 2.94, 19.86], [0.0, 4.4, 19.95], [0.0, 1.47, 19.95], [1.34, 0.0, 20.04], [4.53, 5.87, 20.04], [2.94, 2.91, 20.99], [0.01, 1.34, 21.93], [0.02, 4.53, 21.93], [4.43, 5.87, 22.03], [1.47, 0.02, 22.02], [2.94, 4.55, 22.07], [2.95, 1.32, 22.11], [0.1, 2.94, 23.11], [1.64, 5.84, 24.04], [4.35, 5.82, 24.0], [3.0, 1.44, 24.11], [2.93, 4.34, 23.96], [4.28, 2.95, 24.11], [1.7, 2.9, 24.14], [5.96, -0.04, 25.29], [3.44, 1.45, 25.99], [4.17, 3.18, 26.07], [5.69, 4.11, 26.11], [2.69, 5.75, 48.6], [1.11, 2.81, 48.6], [2.96, 3.72, 48.84], [0.84, 0.79, 48.84], [5.8, 0.03, 47.05], [3.87, 2.97, 47.05], [-0.01, 3.73, 47.02], [3.8, 0.79, 47.02], [2.88, 0.02, 45.2], [0.91, 2.96, 45.2], [2.92, 3.72, 45.24], [0.87, 0.78, 45.24], [-0.04, 0.03, 43.44], [3.83, 2.97, 43.43], [-0.03, 3.73, 43.44], [3.82, 0.79, 43.44], [2.89, 0.03, 41.64], [0.9, 2.97, 41.64], [2.91, 3.73, 41.64], [0.88, 0.79, 41.64], [-0.04, 0.03, 39.85], [3.83, 2.97, 39.85], [-0.03, 3.73, 39.85], [3.82, 0.79, 39.85], [2.89, 0.03, 38.06], [0.9, 2.97, 38.05], [2.91, 3.73, 38.05], [0.88, 0.79, 38.06], [-0.04, 0.03, 36.26], [3.83, 2.97, 36.26], [-0.03, 3.73, 36.26], [3.82, 0.79, 36.26], [2.89, 0.03, 34.47], [0.9, 2.97, 34.47], [2.91, 3.73, 34.47], [0.88, 0.79, 34.47], [-0.04, 0.03, 32.68], [3.83, 2.97, 32.67], [-0.03, 3.73, 32.67], [3.82, 0.79, 32.68], [2.86, 0.04, 30.91], [0.91, 2.95, 30.9], [2.91, 3.74, 30.9], [0.84, 0.78, 30.83], [5.77, 0.02, 28.99], [3.89, 2.97, 29.16], [0.03, 3.71, 29.1], [3.77, 0.81, 29.12], [2.73, 0.1, 27.39], [1.03, 2.89, 27.33], [2.95, 3.83, 27.36], [0.7, 0.79, 27.11]], "largest_force_eV_per_A": 0.071}, "notes_on_the_results": {"warnings": ["CoCr₂O₄'s bare levels, and so the dipole, are those of its partly filled plane, and may be far from a real surface's. So may the line-up, where the crystals hardly bond.", "r²SCAN all but closes InN's gap, so its edges are less sure.", "In r²SCAN's narrower gaps the two crystals' bands overlap, so charge that passes between them may make the offsets too small."]}, "run_times": ["structure search with the learned potential PET-MAD and D3 (115 atoms): 331 s on 16 vCPUs (AMD EPYC).", "r²SCAN+rVV10 potentials and edges of a bulk crystal in our DFT code, 2 runs (4 to 14 atoms): 4 to 11 s each on 16 vCPUs (AMD EPYC).", "HSE06 band edges of a bulk crystal in our DFT code, 2 runs (4 to 14 atoms): 6 to 33 s each on 16 vCPUs (AMD EPYC).", "r²SCAN+rVV10 relaxation of a slab in our DFT code, 6 runs (52 to 115 atoms): 74 to 3,665 s each on 16 vCPUs (AMD EPYC).", "r²SCAN+rVV10 single point of a slab in our DFT code, 5 runs (52 to 115 atoms): 21 to 509 s each on 16 vCPUs (AMD EPYC)."]}